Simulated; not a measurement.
{"formula": "Ti10GaSb5", "space_group": "I422", "property": "magnetic ground state among collinear orders", "method": {"name": "r²SCAN", "program": "dft", "known_error": "On metals with no moment on V to Ni or in an f shell in our tests, it told rightly whether a magnet has a net moment or is an antiferromagnet in 4 of 7, gave moments to 7 of 18 that have no magnetic order, and made weak magnets' moments several times too large. Its competing phases and elements may have used any of our builds. Put on one zero, their energies agreed within 0.13 meV per atom in nine of ten, but about one magnetic run in fifty ended in another state."}, "notes": ["The moments are spins alone, and a site's is that within a sphere whose radius is about 0.4 of its atom's shortest bond.", "A label such as Ti2 counts that element's sites, in the structure's order.", "The values with spin–orbit coupling rest on a further run, with no atom moved and the spins started along c. All the others leave it out.", "The polarisation is averaged over about 0.1 eV."], "caution": "Some of these results are doubtful; see the notes after them.", "structure": {"cell": {"a": 10.468, "c": 5.283}, "sites": [["Ti", "4c", 0, 0.5, 0], ["Ti", "16k", 0.0756, 0.222, 0.2414], ["Ga", "2a", 0, 0, 0], ["Sb", "2b", 0, 0, 0.5], ["Sb", "8j", 0.1636, 0.6636, 0.25]], "relaxed_in": "r²SCAN", "starting_structure": "a guess, made by putting other elements into another crystal's structure, and relaxing or resizing it with learned potentials"}, "values": {"magnetic_order": "ferromagnetic", "kind_of_order_is_decided_in_this_method": false, "net_moment_μB_per_formula_unit": 0.78, "magnetisation_T": 0.031, "site_moments_μB": {"Ti2": 0.08}, "spin_polarisation_at_fermi_level_percent": 7, "with_spin_orbit": {"net_spin_moment_μB_per_formula_unit": 0.86}, "without_it_on_the_same_k_points": {"net_spin_moment_μB_per_formula_unit": 0.86}, "list_of_orders": [{"order": "parallel spins", "energy_meV_per_magnetic_atom": 0}, {"order": "no moments", "energy_meV_per_magnetic_atom": 0.5}]}, "ground_state": {"method": "r²SCAN", "program": "dft", "energy_above_hull_meV_per_atom": 0}, "notes_on_the_results": {"notes": ["By their coarse meshes of k-points, the list's energies can be several meV off.", "The magnetic order is undecided, since the lowest states are too close to rank with confidence. One of them has no moments, and the values are for another. DFT often gives a metal weak moments that the real one lacks, so this one's may not be real.", "No state is clearly lower than this one, of those found from eight collinear starts. The list's distances and energies, per magnetic atom, are from rougher runs with fewer k-points, on the structure relaxed from parallel spins. With the full k-points, and relaxed only where that promised a gain, the best other state lies 0.6 meV per magnetic atom higher. One rougher run, whose opposed spins are slight within the atomic spheres, ended 0.4 meV per magnetic atom above parallel spins, and isn't counted among the other states. The atoms that count as magnetic here are 4/5 of the Ti."]}}